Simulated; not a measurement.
{"series": "The midpoint of the slip by 1/6[1 1 -2] on (1 1 1) in fcc Al(1−x)Mg(x)", "what_changes": "the composition", "about": "These values are gathered from the members' own records, and the series may have further members that aren't given here. A pair of members is compared in the methods that have both. The methods disagree on it if two put it in opposite orders, each by more than any stated margin, and it's otherwise too close to tell if one is within that margin. Signs are counted likewise. A percentage is null where the mean size is within the margin. Agreement between methods doesn't show that they're right.", "quantities": [{"quantity": "the fault's energy, in mJ/m²", "methods_and_checks": ["r²SCAN relaxed a member in the DFT code, with plane waves and PAW, and any other functional is a single point on that structure, scaled to its own volume but for HSE06 and TASK. The energy of slip hasn't been checked against measurements."], "members": [{"member": "x = 0", "r2SCAN": 209.0, "PBEsol": 162.0, "RPBE": 147.0}, {"member": "x = 0.083", "note": "Its 3 quasirandom cells span 0.1 mJ/m².", "r2SCAN": 192.0, "PBEsol": 152.0, "RPBE": 136.0}, {"member": "x = 0.167", "note": "Its 3 quasirandom cells span 4.8 mJ/m².", "r2SCAN": 158.0, "PBEsol": 131.0, "RPBE": 117.0}], "agreement": {"margin": 3.0, "all methods": {"on_each_member's_sign": {"agree": 3, "disagree": 0}, "on_each_pair's_order": {"agree": 3, "disagree": 0}}, "PBEsol against r2SCAN": {"on_each_member's_sign": {"agree": 3, "disagree": 0}, "on_each_pair's_order": {"agree": 3, "disagree": 0}, "mean_difference": -38.0, "mean_absolute_difference_as_percent_of_the_mean_size": 20.4, "mean_absolute_difference_in_changes_between_members_as_percent_of_their_mean_size": 39.2}, "RPBE against r2SCAN": {"on_each_member's_sign": {"agree": 3, "disagree": 0}, "on_each_pair's_order": {"agree": 3, "disagree": 0}, "mean_difference": -53.0, "mean_absolute_difference_as_percent_of_the_mean_size": 28.4, "mean_absolute_difference_in_changes_between_members_as_percent_of_their_mean_size": 41.2}}}]}